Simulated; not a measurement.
{"formula": "PaOAt2", "space_group": "R3m", "property": "effective masses", "method": {"name": "r²SCAN+rVV10 without spin–orbit coupling or phonons, as the bare bands' conductivity masses, averaged over each edge's carriers at 300 K", "program": "The DFT code and BoltzTraP2 26.3.1", "known_error": "We have no test on magnets or on f bands, whose masses depend strongly on the functional."}, "notes": ["A carrier's mass is the harmonic mean over directions.", "The distance to the next band is the least at one k-point, among the states within 0.1 eV of the edge.", "A density-of-states mass is that of one band with both spins which would hold as many carriers.", "The moments are held in their order, which a real crystal may have lost at 300 K. Another order, even of nearly the same energy, can halve or double a heavy mass.", "Values are capped at 50 mₑ. A heavier mass is only rough, and the interpolation's noise can make it far too light.", "In reality an actinide's 5f bands are much changed by spin–orbit coupling and by correlation, which are left out, so the figures for any edge that is made of them are only a rough guide.", "Coordinates of k are in the reciprocal axes of the conventional cell.", "The remaining notes are on the crystal's structure and ground state.", "Nearly all the compounds of At from which the hull is built are copies of like elements' compounds, so a missing competing phase is likelier than usual.", "Few compounds of Pa have been made, so a missing competing phase is likelier than usual.", "Spin–orbit coupling, left out unless a result names it, is strong in At. In our r²SCAN tests it raised four astatides' formation energies by 0.2 eV per At atom, lowered KAtF₄'s by as much, and narrowed the astatides' gaps by up to 0.9 eV.", "A partly filled 5f shell has several states in r²SCAN, and a calculation can end in one that is up to 0.1 eV per atom above the lowest, with another gap and another ranking of the magnetic orders.", "r²SCAN puts the filled 5f levels of protactinium too high and the empty ones too low, so the real gap may be much wider than r²SCAN's.", "With spin–orbit coupling a gap in r²SCAN+rVV10 is usually too narrow, so it needn't be nearer the real one than the gap without.", "r²SCAN+rVV10 can choose the wrong magnetic order, or give one to a crystal that really has none."], "caution": "Some of these results are doubtful; see the notes after them.", "structure": {"cell": {"a": 3.93, "c": 25.525}, "sites": [["Pa", "3a", 0, 0, 0], ["O", "3a", 0, 0, 0.3333], ["At", "3a", 0, 0, 0.5696], ["At", "3a", 0, 0, 0.7636]], "relaxed_in": "r²SCAN+rVV10", "starting_structure": "a guess, made by putting other elements into another crystal's structure, with its cell estimated from like compounds, by learned potentials and a fit to DFT's volumes"}, "values": {"electron_mass_mₑ": 0.45, "electron_masses_by_direction_mₑ": {"in the ab plane": 0.3, "along c": "over 50"}, "electron_density_of_states_mass_mₑ": 1.1, "effective_density_of_conduction_states_at_300_K_per_cm3": 3e+19, "conduction_bottom_at": "near k = (0.33, 0.33, 0)", "distance_to_the_next_conduction_band_of_its_spin_eV": 0.18, "distance_to_the_conduction_bottom_of_the_other_spin_eV": 0.19, "hole_mass_mₑ": 0.49, "hole_masses_by_direction_mₑ": {"in the ab plane": 0.33, "along c": "over 50"}, "hole_density_of_states_mass_mₑ": 1.2, "effective_density_of_valence_states_at_300_K_per_cm3": 3.1e+19, "valence_top_at": "near k = (0.33, 0.33, 0)", "distance_to_the_next_valence_band_of_its_spin_eV": 2.7, "distance_to_the_valence_top_of_the_other_spin_eV": 0.74}, "ground_state": {"method": "r²SCAN+rVV10", "program": "dft", "energy_above_hull_meV_per_atom": 0, "magnetic_order": "ferromagnetic", "kind_of_order_is_decided_in_this_method": false}, "notes_on_the_results": {"notes": ["Spin–orbit coupling, which is left out, takes much of r²SCAN+rVV10's gap, so the real masses may be far from these, and even several times lighter.", "Electrons, whose edge lies at a point near k = (0.33, 0.33, 0): 0.30 mₑ in the ab plane and 100 along c, with a harmonic mean of 0.45. Their density-of-states mass, that of one band with both spins which would hold as many carriers as all their valleys do, is 1.13 mₑ. At the edge's own wavevector, the next band of its spin lies 0.27 eV higher. Among the states within 0.1 eV of the edge, that vertical distance falls to about 0.18 eV. The other spin's edge lies about 0.19 eV higher.", "Holes, whose edge lies at a point near k = (0.33, 0.33, 0): 0.33 mₑ in the ab plane and 380 along c, with a harmonic mean of 0.49. Their density-of-states mass, that of one band with both spins which would hold as many carriers as all their valleys do, is 1.16 mₑ. At the edge's own wavevector, the next band of its spin lies 2.98 eV lower. Among the states within 0.1 eV of the edge, that vertical distance falls to about 2.70 eV. The other spin's edge lies about 0.74 eV lower.", "The gap of these bands, 0.11 eV, is well under HSE06's, 1.34, so their edges may be other states than the real ones, or have other shapes.", "The remaining notes are on the crystal's structure and ground state.", "The ground state's moments on protactinium are the spins alone, without the orbital moments that spin–orbit coupling brings. The real moments on protactinium, and their order, may be quite different, or they may vanish.", "The magnetic order is undecided, since the lowest states are too close to rank with confidence."]}, "run_times": {"this_property": ["r²SCAN+rVV10 single point with band energies, 2 runs (4 atoms, 392 k-points, spin-polarised): 61 s (bands at 2 k-points) and 88 s (bands at 60 k-points) on 4 vCPUs (Intel Xeon).", "r²SCAN+rVV10 single point with band energies, 5 runs (4 atoms, 392 k-points, spin-polarised): from 31 s to 56 s (both of those: bands at 320 k-points) on 16 vCPUs (Intel Xeon), summing to 3.4 min.", "BoltzTraP2, band interpolation and Boltzmann transport (4 atoms, 4 bands, 540 irreducible k-points): 28 s on 4 vCPUs (Intel Xeon).", "Together these used 66 vCPU-minutes."]}}